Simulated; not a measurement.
{"formula": "Cd2SbCl", "space_group": "I-42d", "property": "band gap", "method": {"name": "HSE06, without phonons or spin–orbit coupling, but for the values that name the coupling", "program": "dft", "known_error": "In our tests on 31 oxides and halides of Zn, Cd, Ga, In, Ge, Sn or Sb, HSE06's gap was nearly always narrower than the measured one, by 0.55 eV on average."}, "notes": ["HSE06's band edges were sought on its k-mesh, at points where the ground state's bands lie at or near their edges, and where its own levels pointed to a narrower gap. So a place that symmetry doesn't fix is usually taken from those bands, and is only rough.", "The change that spin–orbit coupling makes to the gap is from HSE06 made self-consistent with it.", "Coordinates of k are in the reciprocal axes of the conventional cell."], "values": {"band_gap_eV": 1.05, "gap_type": "indirect", "valence_top_at": "near k = (0.23, 0.23, 0)", "conduction_bottom_at": "Γ", "least_direct_gap_eV": 1.21, "least_direct_gap_at": "Γ", "band_gap_with_spin_orbit_eV": 1.0, "least_direct_gap_with_spin_orbit_eV": 1.14}, "structure": {"cell": {"a": 6.125, "c": 13.637}, "sites": [["Cd", "8d", 0.2402, 0.25, 0.125], ["Sb", "4a", 0, 0, 0], ["Cl", "4b", 0, 0, 0.5]], "relaxed_in": "r²SCAN+rVV10", "starting_structure": "a guess, made by putting other elements into a known structure and scaling its cell"}, "ground_state": {"method": "r²SCAN+rVV10", "program": "dft", "energy_above_hull_meV_per_atom": 103, "band_gap_eV": 0.69, "band_gap_with_spin_orbit_eV": 0.65, "magnetic_order": "none"}, "run_times": {"this_property": ["HSE06 single point with band energies, 2 runs (8 atoms): 8 s (16 k-points, bands at 1 k-point) and 41 s (75 k-points, bands at 5 k-points) on 16 vCPUs (Intel Xeon).", "HSE06+SOC single point with band energies (8 atoms, 16 k-points, bands at 1 k-point): 73 s on 16 vCPUs (Intel Xeon).", "Together these used 33 vCPU-minutes."]}}